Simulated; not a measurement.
{"property": "ideal tensile strength", "host": "Ge", "host_structure": "diamond-cubic", "load": "tension along [1 1 1]", "guest": "Te on 1 of 16 Ge sites", "cell": "Ge15Te", "series": ["The ideal strength of diamond-cubic Ge in tension along [1 1 1], with a guest on 1 of 16 Ge sites", "The ideal strength of diamond-cubic Ge in tension along [1 1 1], by its share of Te on Ge sites"], "definition": "The crystal is stretched along [1 1 1], which is z, with its atoms and the other five stresses relaxed. The x axis is along [1 -1 0]. The guests form an ordered, neutral superlattice, whether or not so much would dissolve. Its planes of guests can set the peak, so a random solution's strength may be quite different. The ideal strength is the first peak of the true stress against the engineering strain, along a path that keeps the cell's periodicity and the symmetry that the load leaves. It is an upper bound for a crystal with no defects, and real ones usually fail far below it. But where a guest's first peak comes at under 65% of the strain of the pure host's, its path is followed on, and a clearly higher peak is given in its place, unless the cell keeps a strain of over 5% along the load, or a change in energy of over 0.2 eV, once it's unloaded from there.", "method": "r²SCAN, PBEsol and RPBE each relaxed the crystal and followed its own path, in VASP 6.6.1 (a patched build), in a cell of 16 atoms with 216 k-points and Gaussian smearing of 0.1 eV. All values are from plane waves to 600 eV and the PAW datasets Ge_d_GW and Te (but Te_GW in HSE06). Stresses were corrected for the basis's Pulay stress. An optimiser of ours relaxed whatever the load's symmetry leaves free, until what was left should change the stress by about 1% or 0.02 GPa, though a point, even the peak, can be some 6% high where the crystal is about to give way. The highest point was then nudged, within that symmetry, and relaxed again more tightly. A fall of under 2% or 0.1 GPa isn't counted as a peak. The peak is the highest calculated point, so its strain can be off by half a step, and its stress can be about 2% low. HSE06 is a single point at r²SCAN's peak, on 8 k-points. Its stress is the slope of its energy along that path, with r²SCAN's change to the finer mesh added, so it only estimates its own peak. The runs had no spin, and at the highest stress a start from parallel moments found no lower state. With no load, the cell was also relaxed from a shake, which found nothing over 0.015 eV lower. It was then relaxed with each unlike bond of the guest pulled open by 1 Å, and with two open, which led to a form that is 0.07 eV lower, and was kept. The pure host's path, on its own usual k-mesh, was tested near its highest stress, and further back if it was unstable there. The test took the phonons by finite displacements (Phonopy), at the 16 wavevectors of a supercell of 32 atoms with 54 k-points, and long waves in every direction from the elastic constants under that stress. It misses instabilities at other wavevectors, and any that has healed by that strain. Wavevectors are in the conventional cell's reciprocal vectors. Gaps are those on the k-mesh. There is no spin–orbit coupling, zero-point motion or temperature.", "known_errors": "Values of this sort haven't been checked against measurements. In a sample of cases, a finer k-mesh with less smearing moved most peaks by under 1%, but several metals' by up to 7%. Where a curve pauses, the mesh can also decide whether that pause counts as the first peak, and so change the value severalfold. Single points in a second code, our DFT code, on the same structures gave most peak stresses within 2%, and all over 1 GPa within 6%. Where PBEsol's peak was estimated in the same way as HSE06's, as a test, it missed that functional's own by 1% at the median, but by over 10% in a few cases. With free carriers the first slope is less certain than the peak. On the finer mesh with less smearing it rose by 6% with B in Si, though it didn't move with Si in AlN.", "doubts": ["Some of these results are doubtful; see the notes after them."], "peak_stress_GPa": {"r2SCAN": 9.56, "PBEsol": 9.73, "RPBE": 7.26, "HSE06": 9.71}, "agreement": "The methods span 2.47 GPa, or 27% of their mean size.", "strain_at_the_peak_percent": {"r2SCAN": 17.9, "PBEsol": 17.4, "RPBE": 15.7}, "how_the_path_ends": {"r2SCAN": "The stress has a first peak of 7.81 GPa at a strain of 8.1%, where the guest probably rearranges, and then climbs higher. The stress passes through a smooth peak. Unloaded from the later peak, the cell is left with a strain of -0.2% along the load and 2% more volume, and lies 0.06 eV above its start.", "PBEsol": "The stress has a first peak of 6.0 GPa at a strain of 6.2%, where the guest probably rearranges, and then climbs higher. The stress passes through a smooth peak. Unloaded from the later peak, the cell is left with a strain of -0.1% along the load and 2% more volume, and lies 0.08 eV above its start.", "RPBE": "The stress passes through a smooth peak."}, "earlier_instability": "Whether a distortion that the path forbids sets in earlier wasn't tested. In r²SCAN, in the pure host, no tested phonon or long wave is clearly unstable at a strain of 15.0%, where the stress is 98% of its highest.", "pure_host_peak_stress_on_the_same_k_points_GPa": {"r2SCAN": 14.6, "PBEsol": 13.6, "RPBE": 10.9}, "change_from_the_pure_host_percent": {"r2SCAN": -34.3, "PBEsol": -28.4, "RPBE": -33.4}, "agreement_on_the_change": "The methods agree on the sign. They span 5.9 percentage points, or 18% of their mean size.", "unstrained_crystal": {"space_group": "R3m (160)", "conventional_cell_to_which_the_indices_refer_as_a_mean_over_the_supercell": {"r2SCAN": {"a_ang": 5.754, "alpha": 89.41, "beta": 89.41, "gamma": 89.41}, "PBEsol": {"a_ang": 5.732, "alpha": 89.5, "beta": 89.5, "gamma": 89.5}, "RPBE": {"a_ang": 5.948}}, "volume_that_the_guest_adds_good_to_about_1_r2SCAN_ang3": 14.2, "structure_r2SCAN": {"cell_ang": [[-4.047, -2.337, 6.712], [4.047, -2.337, 6.712], [0.0, 4.673, 6.712]], "atoms_ang": ["Ge 0.000 0.000 3.700", "Ge 0.000 2.398 3.249", "Ge 0.000 2.280 5.729", "Ge 2.077 -1.199 3.249", "Ge 1.975 -1.140 5.729", "Ge 2.025 1.169 6.627", "Ge 2.006 1.158 9.118", "Ge -2.077 -1.199 3.249", "Ge -1.975 -1.140 5.729", "Ge -2.025 1.169 6.627", "Ge -2.006 1.158 9.118", "Ge 0.000 -2.338 6.627", "Ge 0.000 -2.316 9.118", "Ge 0.000 0.000 10.005", "Ge 0.000 0.000 12.503", "Te 0.000 0.000 0.299"]}}, "path_r2SCAN": {"columns": ["strain_percent", "stress_GPa", "energy_meV_per_atom", "volume_change_percent", "strain_along_x_percent", "strain_along_y_percent", "the_Ge–Ge_bond_that_stretches_most_ang", "gap_eV"], "rows": ["0.0 | -0.01 | 0.0 | 0.0 | 0.0 | 0.0 | 2.491 | 0.0", "1.0 | 1.12 | 0.9 | 0.7 | -0.1 | -0.1 | 2.508 | 0.0", "2.5 | 2.76 | 5.4 | 1.7 | -0.4 | -0.4 | 2.534 | 0.0", "5.0 | 5.35 | 20.6 | 3.5 | -0.7 | -0.7 | 2.583 | 0.0", "6.2 | 6.47 | 31.5 | 4.4 | -0.9 | -0.9 | 2.609 | 0.0", "7.5 | 7.5 | 44.2 | 5.3 | -1.1 | -1.1 | 2.638 | 0.0", "8.1 | 7.81 | 51.1 | 5.8 | -1.1 | -1.1 | 2.656 | 0.0", "8.4 | 6.18 | 41.4 | 6.7 | -0.8 | -0.8 | 2.678 | 0.0", "10.9 | 7.72 | 66.8 | 8.4 | -1.1 | -1.1 | 2.757 | 0.0", "13.4 | 8.86 | 97.0 | 10.3 | -1.4 | -1.4 | 2.847 | 0.0", "15.9 | 9.45 | 130.2 | 12.6 | -1.5 | -1.5 | 2.958 | 0.0", "17.3 | 9.49 | 148.6 | 13.7 | -1.5 | -1.5 | 3.036 | 0.0", "17.9 | 9.56 | 157.6 | 14.2 | -1.6 | -1.6 | 3.073 | 0.0", "18.4 | 9.44 | 164.5 | 14.7 | -1.6 | -1.6 | 3.114 | 0.0", "19.0 | 9.2 | 172.8 | 15.4 | -1.6 | -1.6 | 3.178 | 0.0", "19.7 | 9.0 | 181.1 | 15.8 | -1.6 | -1.6 | 3.23 | 0.0", "20.9 | 8.27 | 196.8 | 17.1 | -1.6 | -1.6 | 3.345 | 0.0"]}, "path_PBEsol_strain_percent_and_stress_GPa": "0.0 -0.03; 1.0 0.97; 2.5 2.54; 3.8 3.77; 4.4 4.33; 5.0 4.88; 6.2 6.0; 6.6 4.55; 9.1 6.39; 11.6 7.98; 14.1 9.05; 16.6 9.67; 17.4 9.73; 19.1 9.54; 21.6 8.75", "path_RPBE_strain_percent_and_stress_GPa": "0.0 -0.01; 1.0 0.48; 2.5 1.28; 5.0 2.88; 7.5 4.3; 10.0 5.65; 12.5 6.63; 15.0 7.2; 15.7 7.26; 16.6 7.18; 17.5 7.18; 18.8 7.09; 20.0 6.14", "at_the_highest_stress_r2SCAN": {"space_group": "R3m (160)", "stresses_xx_yy_zz_yz_xz_xy_GPa_tension_positive": [-0.01, -0.01, 9.56, 0.0, 0.0, 0.0], "bonds_in_the_cell_with_their_lengths_unstrained_and_here_ang": ["3 Ge–Ge: 2.49 to 3.07", "1 Ge–Ge: 2.50 to 2.81", "3 Ge–Ge: 2.48 to 2.72", "6 Ge–Ge: 2.47 to 2.50", "6 Ge–Ge: 2.48 to 2.51", "3 Ge–Ge: 2.48 to 2.50", "3 Ge–Te: 2.71 to 2.72", "3 Ge–Ge: 2.48 to 2.48", "3 Ge–Ge: 2.44 to 2.43"], "structure": {"cell_ang": [[-3.983, -2.299, 7.915], [3.983, -2.299, 7.915], [0.0, 4.599, 7.915]], "atoms_ang": ["Ge 0.000 0.000 3.402", "Ge 0.000 2.354 4.021", "Ge 0.000 2.157 6.733", "Ge 2.039 -1.177 4.021", "Ge 1.868 -1.078 6.733", "Ge 2.014 1.163 7.860", "Ge 1.968 1.137 10.933", "Ge -2.039 -1.177 4.021", "Ge -1.868 -1.078 6.733", "Ge -2.014 1.163 7.860", "Ge -1.968 1.137 10.933", "Ge 0.000 -2.326 7.860", "Ge 0.000 -2.273 10.933", "Ge 0.000 0.000 11.935", "Ge 0.000 0.000 14.745", "Te 0.000 0.000 0.007"]}}, "gaps_there_on_HSE06's_mesh_eV": {"HSE06": 0.0, "r2SCAN": 0.0}, "notes_on_the_results": {"doubts": ["HSE06's estimate is rough, since on its coarser k-mesh the same estimate of r²SCAN's own stress is 8% off.", "In r²SCAN the structure changes abruptly, or the stress dips, just past 8.1% strain and 7.81 GPa, so its highest stress may be another form's.", "In PBEsol the structure changes abruptly, or the stress dips, just past 6.2% strain and 6.0 GPa, so its highest stress may be another form's.", "The guest's cell distorts with no load, and only one of that distortion's orientations to the load was followed."]}, "run_times": ["r²SCAN relaxation of the crystal, in VASP, 2 runs (2 atoms): 35 to 154 s each on 16 vCPUs (AMD EPYC).", "r²SCAN relaxations of the crystal with its guest, in VASP, 2 runs (16 atoms): 3,375 to 4,143 s each on 32 vCPUs (AMD EPYC).", "r²SCAN relaxation of the crystal, in VASP, 4 runs (16 atoms): 4,897 to 5,809 s each on 32 vCPUs (AMD EPYC).", "r²SCAN relaxations along the path, in VASP, 15 runs (16 atoms): 1,086 to 7,013 s each on 32 vCPUs (AMD EPYC, Intel Xeon).", "r²SCAN relaxations along the path, in VASP, 3 runs (2 atoms): 599 to 1,359 s each on 16 vCPUs (AMD EPYC).", "r²SCAN phonons and stiffness of the unstrained crystal, in VASP (32 atoms): 3,230 s on 32 vCPUs (AMD EPYC).", "r²SCAN phonons and stiffness of the strained crystal, in VASP (32 atoms): 3,542 s on 32 vCPUs (AMD EPYC).", "r²SCAN single point at the peak, and a trial of moments, in VASP (16 atoms): 2,117 s on 32 vCPUs (AMD EPYC).", "HSE06 single point at the peak, in VASP (16 atoms): 1,876 s on 32 vCPUs (AMD EPYC).", "r²SCAN single point at the peak, in VASP (16 atoms): 148 s on 32 vCPUs (AMD EPYC).", "PBEsol relaxation of the crystal, in VASP, 2 runs (16 atoms): 2,469 to 3,422 s each on 32 vCPUs (AMD EPYC).", "PBEsol relaxations along the path, in VASP, 10 runs (16 atoms): 573 to 3,176 s each on 32 vCPUs (AMD EPYC, Intel Xeon).", "PBEsol relaxation of the crystal, in VASP (2 atoms): 47 s on 16 vCPUs (AMD EPYC).", "PBEsol relaxations along the path, in VASP (2 atoms): 246 s on 16 vCPUs (AMD EPYC).", "RPBE relaxation of the crystal, in VASP (16 atoms): 3,091 s on 32 vCPUs (AMD EPYC).", "RPBE relaxations along the path, in VASP, 7 runs (16 atoms): 738 to 3,028 s each on 32 vCPUs (AMD EPYC, Intel Xeon).", "RPBE relaxation of the crystal, in VASP (2 atoms): 286 s on 16 vCPUs (AMD EPYC).", "RPBE relaxations along the path, in VASP (2 atoms): 267 s on 16 vCPUs (Intel Xeon)."]}